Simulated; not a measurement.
{"material": "Fd-3m Si(111) on P4₁2₁2 TeO₂(110)", "family": "junctions of semiconductors and insulators", "design": {"substrate": "TeO2", "film": "Si", "fit": 1}, "method": "One abrupt interface between two stoichiometric slabs in vacuum, at 0 K, with the film strained to the substrate. Indices are on the axes of each space group's standard setting. Each crystal was relaxed beforehand in r²SCAN+rVV10 in VASP. The learned potential PET-MAD ranked its faces and endings, and with D3 chose the arrangement, and but for magnetic metals and some other magnets set the film's thinning and inner displacements and each slab's far face, which DFT holds as they are. r²SCAN+rVV10 in our DFT code (PAW, 480 eV, dipole correction) relaxed up to 6 Å on each side of the interface, and the same atoms of each slab alone, for up to three pairs of endings. The values are those of the pair with the highest work of separation less the cost of its two cuts, which is the potential's less what the bare slabs gain in DFT. A bare slab of diamond, Si, Ge or SiC is then run again, as a single point, from parallel and opposed spins on its atoms that lack a fourth neighbour. If that lowers it by over 0.02 J/m², the joined cell is run from the same start. A cell that spin lowers by over 0.005 J/m², and leaves with a force of over 0.3 eV/Å, is relaxed again with it, and each cell's lowest state counts. That is done for the first pair of endings, and for any other that trails it by less than the first's bare slabs gain plus 0.15 J/m², and their ranking then counts each joined cell's gain too. Band edges are those of the unstrained bulk crystals in HSE06, plus any spin–orbit shift, lined up by the atoms' potentials in each slab's middle, and followed to the interface along any field there. The spin–orbit shifts of TeO₂ are from r²SCAN in VASP.", "check_against_measurements": {"summary": "The valence offsets were compared with published measurements on 103 pairs, whatever face was measured, and the conduction offsets on 40, many of them derived from measured gaps. They were 0.91 and 0.93 eV off (root mean square). Half of the valence offsets were within 0.38 eV, but 19 missed by over 1 eV, and the worst by 3.9 eV. Sorted afterwards, those with a face that is said to be made neutral by a partly filled plane, or with a warning of a field, did no better than predicting no change, and those with a gap of over 6 eV were about 1.2 eV off. The work and the dipole are unchecked. About a fifth of the library was added after this comparison: most of its magnets, ordered alloys and semimetals, every crystal of over 24 atoms, and those with Pr, Nd or a noble gas.", "properties": {"valence offset": {"bar": "missed, with a mean error in a change of 0.92 eV, against a bar of 0.35 and 1.76 for predicting no change", "least_change_taken_as_resolved": "0.95 eV"}, "conduction offset": {"bar": "missed, with a mean error in a change of 0.70 eV, against a bar of 0.35 and 1.42 for predicting no change", "least_change_taken_as_resolved": "0.95 eV"}}}, "known_limit": "Our DFT code often warns that a k-mesh, which is shifted off Γ, lacks the crystal's symmetry. For 107 bulk crystals with that warning, the HSE06 gaps were within 0.1 eV of VASP's. Its effect on the slabs is untested.", "warnings": ["Nothing tests how far the two crystals would react in time, or whether this interface could be grown. Other faces, endings or oxygen contents can give very different values."], "caution": "Some of these results are doubtful; see the notes after them.", "substrate": {"formula": "TeO2", "space_group": "P4_12_12", "lattice_lengths_A": [4.776, 4.776, 7.6], "face": "(110)", "cells_in_the_ending": 1, "outer_planes_before_relaxing": "O, Te₂ at 0.5 Å, O at 0.8 Å, O₂ at 1.7 Å (the cut goes through a plane of TeO₂, and leaves it partly filled, with O)", "on_the_relaxed_bare_face": "each element's outermost atom lies at a depth of 0.0 Å for O and 0.8 Å for Te", "hse06_gap_eV": 4.12, "r2scan_rvv10_gap_without_spin_orbit_coupling_eV": 3.46, "spin_orbit_coupling_included": true, "bare_ionisation_energy_eV": 6.51, "bare_electron_affinity_eV": 2.38}, "film": {"formula": "Si", "space_group": "Fd-3m", "lattice_lengths_A": [5.431, 5.431, 5.431], "face": "(111)", "cells_in_the_ending": 1, "outer_planes_before_relaxing": "Si, Si at 0.8 Å", "note": "The lattice lengths are the unstrained crystal's, and the bare levels the strained film's.", "hse06_gap_eV": 1.12, "r2scan_rvv10_gap_without_spin_orbit_coupling_eV": 0.72, "spin_orbit_coupling_included": false, "bare_ionisation_energy_eV": 5.18, "bare_electron_affinity_eV": 4.06}, "fit": "4 cells of Si(111) on 1 of TeO₂(110), with [1-21] along [1-10], in 51.3 Å² and 140 atoms; the film is strained by +1.5% and −1.1% in the plane and −0.1% along its normal", "values": {"valence_offset_eV": 2.2, "conduction_offset_eV": -0.81, "work_of_separation_J_per_m2": 1.98, "shortest_distance_across_A": 1.67, "interface_dipole_eV": 0.87, "alignment": "straddling (type I), with the lower conduction edge in Si and the higher valence edge in Si"}, "standard_errors": {}, "definitions": {"valence_offset_eV": "The film's valence edge less the substrate's.", "conduction_offset_eV": "The film's conduction edge less the substrate's.", "work_of_separation_J_per_m2": "The energy to part the interface into two relaxed slabs, with the film still strained.", "shortest_distance_across_A": "The shortest distance between an atom of the substrate and one of the film.", "interface_dipole_eV": "How far joining raises the film's levels against the substrate's, from where a common vacuum level puts them."}, "search": ["the learned potential PET-MAD, with D3's dispersion, relaxed 32 placings of 2 pairs of endings, and has a work of separation of 2.05 J/m² for this one", "TeO₂ ends, before relaxing and in one cell of its face, in O, Te₂ at 0.5 Å, O at 0.8 Å, O₂ at 1.7 Å (the cut goes through a plane of TeO₂, and leaves it partly filled, with O)", "Si ends, before relaxing and in one cell of its face, in Si, Si at 0.8 Å", "the far face of Si, away from the interface, is capped with hydrogen, which the count of atoms includes"], "other_endings": ["in the same DFT with TeO₂ ending in Te₂, O₂ at 0.4 Å, O₂ at 1.3 Å, O₂ at 2.0 Å (the cut goes through a plane of Te₄, and leaves it partly filled, with Te₂), which ranks 0.09 J/m² behind: valence offset +1.54 eV, conduction offset −1.47 eV, dipole +0.60 eV and work of separation 1.82 J/m², with a bare ionisation energy of 6.11 eV for TeO₂ and Si–O nearest across (its joined cell's furthest atom, of O, moved 3.07 Å; less sure, for a rearranged joined cell, the start of a reaction or of mixing and a bare slab that isn't fully reconstructed)"], "bonding": "shortest distance across 1.67 Å (Si–O, the film's atom first); contacts within 1.17 times their covalent radii and 0.7 Å of both atoms' shortest: Si–O 3.9 per nm² at 1.67–1.68 Å, Si–Te 1.9 per nm² at 2.66 Å", "structure": {"cell_A": [[6.754, 0.0, 0.0], [0.0, 7.6, 0.0], [0.0, 0.0, 60.48]], "symbols": "O Te Te O O O O O O O Te Te Te Te O O O O O O O O Te Te Te Te O O O O O O O O Te Te Te Te O O O O O O O O Te Te Te Te O O O O O O O O Te Te Te Te O O O O O O O Te Te O Si Si Si Si Si Si Si Si Si Si Si Si Si Si Si Si H Si Si Si Si Si Si Si Si Si Si Si Si Si Si Si Si H Si Si Si Si Si Si Si Si Si Si Si Si Si Si Si Si H Si Si Si Si Si Si Si Si Si Si Si Si Si Si Si Si H", "substrate_atoms": 72, "positions_from_the_learned_potential_A": [[5.14, 2.94, 6.7], [3.64, 2.23, 7.39], [6.25, 7.58, 7.5], [4.35, 0.4, 7.7], [0.32, 1.21, 8.62], [6.2, 6.06, 8.57], [2.92, 5.31, 9.41], [3.8, 2.48, 9.3], [1.27, 3.25, 10.18], [5.36, 4.21, 10.43], [3.27, 3.94, 10.55], [0.09, 1.89, 10.69], [6.54, 5.65, 10.65], [3.31, 7.56, 10.82], [5.35, 7.08, 11.05], [1.26, 0.44, 11.12], [3.74, 1.36, 12.04], [2.92, 6.15, 12.04], [6.38, 5.25, 12.75], [0.41, 2.4, 12.71], [4.71, 3.31, 13.67], [2.04, 4.29, 13.67], [0.0, 3.8, 13.92], [3.53, 1.9, 14.07], [3.22, 5.7, 14.07], [0.0, 0.0, 14.23], [2.04, 7.11, 14.48], [4.71, 0.49, 14.48], [0.41, 1.41, 15.41], [6.35, 6.19, 15.41], [2.97, 5.21, 16.11], [3.78, 2.39, 16.11], [1.34, 3.31, 17.04], [5.42, 4.29, 17.04], [3.38, 3.8, 17.3], [0.15, 1.9, 17.45], [6.6, 5.7, 17.45], [3.38, 0.0, 17.6], [5.42, 7.11, 17.86], [1.34, 0.49, 17.86], [3.78, 1.41, 18.79], [2.97, 6.19, 18.79], [6.35, 5.21, 19.49], [0.41, 2.39, 19.49], [4.71, 3.31, 20.42], [2.04, 4.29, 20.42], [0.0, 3.8, 20.67], [3.53, 1.9, 20.83], [3.22, 5.7, 20.83], [0.0, 0.0, 20.98], [2.04, 7.11, 21.23], [4.71, 0.49, 21.23], [0.43, 1.41, 22.17], [6.36, 6.16, 22.16], [2.89, 5.19, 22.95], [3.69, 2.37, 22.95], [1.29, 3.27, 24.08], [5.4, 4.25, 23.76], [3.39, 3.81, 24.14], [0.04, 1.85, 24.26], [6.6, 5.67, 24.22], [3.25, 0.09, 24.16], [5.4, 7.08, 24.55], [1.3, 0.44, 24.61], [3.82, 1.3, 25.5], [3.06, 6.45, 25.65], [6.3, 5.12, 26.28], [6.68, 2.23, 26.32], [3.41, 5.88, 28.06], [0.69, 3.81, 27.1], [4.24, 7.37, 27.04], [3.22, 1.13, 28.03], [2.22, 3.58, 52.29], [1.08, 5.48, 51.54], [1.08, 5.48, 49.19], [6.69, 3.58, 48.41], [6.69, 3.58, 46.06], [2.17, 3.58, 45.28], [2.19, 3.58, 42.93], [1.05, 5.48, 42.15], [1.06, 5.48, 39.79], [6.68, 3.58, 39.01], [6.69, 3.58, 36.66], [2.17, 3.58, 35.88], [2.18, 3.58, 33.51], [1.03, 5.48, 32.73], [0.99, 5.58, 30.36], [6.65, 3.61, 29.61], [2.23, 3.59, 53.78], [2.22, 7.38, 52.29], [1.08, 1.68, 51.54], [1.08, 1.68, 49.19], [6.69, 7.38, 48.41], [6.69, 7.38, 46.06], [2.17, 7.38, 45.28], [2.19, 7.38, 42.93], [1.05, 1.68, 42.15], [1.06, 1.68, 39.79], [6.68, 7.38, 39.01], [6.69, 7.38, 36.66], [2.17, 7.38, 35.88], [2.14, 7.39, 33.54], [1.02, 1.69, 32.72], [0.97, 1.62, 30.34], [6.53, 7.39, 29.44], [2.23, 7.39, 53.78], [5.6, 5.48, 52.29], [4.46, 7.38, 51.54], [4.46, 7.38, 49.19], [3.32, 5.48, 48.41], [3.31, 5.48, 46.06], [5.55, 5.48, 45.28], [5.57, 5.48, 42.93], [4.43, 7.38, 42.15], [4.44, 7.38, 39.79], [3.3, 5.48, 39.01], [3.31, 5.48, 36.66], [5.55, 5.48, 35.88], [5.56, 5.45, 33.53], [4.41, 7.38, 32.9], [4.49, 7.37, 30.61], [3.29, 5.59, 29.69], [5.6, 5.49, 53.78], [5.6, 1.68, 52.29], [4.46, 3.58, 51.54], [4.46, 3.58, 49.19], [3.32, 1.68, 48.41], [3.31, 1.68, 46.06], [5.55, 1.68, 45.28], [5.57, 1.68, 42.93], [4.43, 3.58, 42.15], [4.44, 3.58, 39.79], [3.3, 1.68, 39.01], [3.31, 1.68, 36.66], [5.55, 1.68, 35.88], [5.56, 1.7, 33.53], [4.41, 3.57, 32.67], [4.35, 3.55, 30.26], [3.24, 1.51, 29.66], [5.6, 1.69, 53.78]], "relaxed_positions_A": [[5.14, 2.94, 6.7], [3.64, 2.23, 7.39], [6.25, 7.58, 7.5], [4.35, 0.4, 7.7], [0.32, 1.21, 8.62], [6.2, 6.06, 8.57], [2.92, 5.31, 9.41], [3.8, 2.48, 9.3], [1.27, 3.25, 10.18], [5.36, 4.21, 10.43], [3.27, 3.94, 10.55], [0.09, 1.89, 10.69], [6.54, 5.65, 10.65], [3.31, 7.56, 10.82], [5.35, 7.08, 11.05], [1.26, 0.44, 11.12], [3.74, 1.36, 12.04], [2.92, 6.15, 12.04], [6.38, 5.25, 12.75], [0.41, 2.4, 12.71], [4.71, 3.31, 13.67], [2.04, 4.29, 13.67], [0.0, 3.8, 13.92], [3.53, 1.9, 14.07], [3.22, 5.7, 14.07], [0.0, 0.0, 14.23], [2.04, 7.11, 14.48], [4.71, 0.49, 14.48], [0.41, 1.41, 15.41], [6.35, 6.19, 15.41], [2.97, 5.21, 16.11], [3.78, 2.39, 16.11], [1.34, 3.31, 17.04], [5.42, 4.29, 17.04], [3.38, 3.8, 17.3], [0.15, 1.9, 17.45], [6.6, 5.7, 17.45], [3.38, 0.0, 17.6], [5.42, 7.11, 17.86], [1.34, 0.49, 17.86], [3.78, 1.41, 18.79], [2.97, 6.19, 18.79], [6.35, 5.21, 19.49], [0.41, 2.39, 19.49], [4.71, 3.31, 20.42], [2.04, 4.29, 20.42], [0.0, 3.8, 20.67], [3.53, 1.9, 20.83], [3.22, 5.7, 20.83], [0.0, 0.0, 20.98], [2.04, 7.11, 21.23], [4.71, 0.49, 21.23], [0.42, 1.4, 22.17], [6.37, 6.15, 22.15], [2.9, 5.18, 22.9], [3.68, 2.41, 22.86], [1.28, 3.27, 24.09], [5.4, 4.26, 23.77], [3.38, 3.8, 24.1], [0.02, 1.86, 24.27], [6.58, 5.69, 24.18], [3.23, 0.17, 24.28], [5.39, 7.1, 24.51], [1.25, 0.48, 24.67], [3.83, 1.54, 25.37], [3.08, 6.59, 25.79], [6.25, 5.15, 26.3], [6.61, 2.28, 26.32], [3.67, 5.79, 28.09], [0.64, 3.84, 27.1], [4.47, 7.29, 27.15], [3.36, 1.0, 28.07], [2.26, 3.54, 52.31], [1.12, 5.44, 51.56], [1.12, 5.43, 49.21], [6.73, 3.53, 48.43], [6.73, 3.53, 46.09], [2.21, 3.53, 45.3], [2.23, 3.53, 42.95], [1.09, 5.43, 42.17], [1.1, 5.43, 39.82], [6.72, 3.53, 39.04], [6.73, 3.53, 36.68], [2.21, 3.53, 35.9], [2.21, 3.53, 33.52], [1.07, 5.44, 32.71], [1.04, 5.53, 30.33], [6.67, 3.57, 29.64], [2.26, 3.54, 53.8], [2.26, 7.34, 52.31], [1.12, 1.64, 51.56], [1.12, 1.63, 49.21], [6.73, 7.33, 48.43], [6.73, 7.33, 46.09], [2.21, 7.33, 45.3], [2.23, 7.33, 42.95], [1.09, 1.63, 42.17], [1.1, 1.63, 39.82], [6.72, 7.33, 39.04], [6.73, 7.33, 36.68], [2.21, 7.33, 35.9], [2.17, 7.34, 33.56], [1.06, 1.64, 32.7], [1.0, 1.56, 30.3], [6.52, 7.33, 29.45], [2.26, 7.34, 53.8], [5.64, 5.44, 52.31], [4.49, 7.34, 51.56], [4.5, 7.33, 49.21], [3.35, 5.43, 48.43], [3.35, 5.43, 46.09], [5.59, 5.43, 45.3], [5.6, 5.43, 42.95], [4.46, 7.33, 42.17], [4.48, 7.33, 39.82], [3.34, 5.43, 39.04], [3.35, 5.43, 36.68], [5.59, 5.43, 35.9], [5.6, 5.39, 33.55], [4.44, 7.33, 32.95], [4.52, 7.31, 30.68], [3.37, 5.53, 29.72], [5.64, 5.44, 53.8], [5.64, 1.64, 52.31], [4.49, 3.54, 51.56], [4.5, 3.53, 49.21], [3.35, 1.63, 48.43], [3.35, 1.63, 46.09], [5.59, 1.63, 45.3], [5.6, 1.63, 42.95], [4.46, 3.53, 42.17], [4.48, 3.53, 39.82], [3.34, 1.63, 39.04], [3.35, 1.63, 36.68], [5.59, 1.63, 35.9], [5.6, 1.66, 33.56], [4.44, 3.51, 32.69], [4.37, 3.48, 30.29], [3.3, 1.43, 29.69], [5.64, 1.64, 53.8]], "largest_force_eV_per_A": 0.08}, "spins_of_the_dangling_bonds": ["from a start with opposed spins, and in our DFT code's spheres, the 4 atoms with dangling bonds on Si's joining face keep 0.23 µB, of both signs, when it's bare, and next to none in the joined cell", "spin on the dangling bonds of its joining face lowers Si's bare slab by 0.21 J/m², once it's relaxed again", "starting the dangling bonds with spin lowers the joined cell by next to nothing"], "notes_on_the_results": {"warnings": ["Alone, the slab of Si isn't fully reconstructed, and only its spins keep states out of the depths of its gap. Its bare levels, the dipole and the work may therefore be far from a real surface's, and so may the line-up where the crystals hardly bond.", "TeO₂'s bare levels, and so the dipole, are those of its partly filled plane, and may be far from a real surface's. So may the line-up, where the crystals hardly bond.", "The joined cell has rearranged, moving an atom of O in TeO₂ by 2.4 Å, and another search could end elsewhere.", "The crystals have begun to react or mix, and the values include that. These atoms have lost at least half of their shortest bonds to their own crystal, and are bonded to the other: 1 O of TeO₂ (from Te to Si).", "The dangling bonds' spins were started only in the collinear ways that the method names, on structures that were found without them. r²SCAN often favours magnetism too much, and the real face may have none."]}, "run_times": ["structure search with the learned potential PET-MAD and D3 (140 atoms): 551 s on 16 vCPUs (AMD EPYC).", "r²SCAN+rVV10 potentials and edges of a bulk crystal in our DFT code, 2 runs (2 to 12 atoms): 5 s each on 16 vCPUs (AMD EPYC, Intel Xeon).", "HSE06 band edges of a bulk crystal in our DFT code, 2 runs (2 to 12 atoms): 6 to 10 s each on 16 vCPUs (AMD EPYC, Intel Xeon).", "r²SCAN+rVV10 relaxation of a slab in our DFT code, 7 runs (68 to 140 atoms): 59 to 1,108 s each on 16 vCPUs (AMD EPYC, Intel Xeon).", "r²SCAN+rVV10 single point of a slab in our DFT code, 5 runs (68 to 140 atoms): 38 to 233 s each on 16 vCPUs (AMD EPYC).", "r²SCAN+rVV10 single point of a slab, from further starts of its spins, in our DFT code, 5 runs (68 to 140 atoms): 52 to 265 s each on 16 vCPUs (AMD EPYC).", "r²SCAN+rVV10 relaxation of a slab, from further starts of its spins, in our DFT code (68 atoms): 95 s on 16 vCPUs (AMD EPYC).", "HSE06 band edges of TeO₂, at listed points and over the zone, in our DFT code (12 atoms): 17 s on 16 vCPUs (AMD EPYC).", "HSE06 band edges of Si, at listed points and over the zone, in our DFT code (2 atoms): 7 s on 16 vCPUs (AMD EPYC)."]}